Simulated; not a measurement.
{"material": "Fm-3m PbS(100) on P4₂/nmc ZrO₂(001)", "family": "junctions of semiconductors and insulators", "design": {"substrate": "ZrO2 P4_2/nmc", "film": "PbS", "fit": 1}, "method": "One abrupt interface between two stoichiometric slabs in vacuum, at 0 K, with the film strained to the substrate. Indices are on the axes of each space group's standard setting. Each crystal was relaxed beforehand in r²SCAN+rVV10 in VASP. The learned potential PET-MAD ranked its faces and endings, and with D3 chose the arrangement, and but for magnetic metals and some other magnets set the film's thinning and inner displacements and each slab's far face, which DFT holds as they are. r²SCAN+rVV10 in our DFT code (PAW, 480 eV, dipole correction) relaxed up to 6 Å on each side of the interface, and the same atoms of each slab alone, for up to three pairs of endings. The values are those of the pair with the highest work of separation less the cost of its two cuts, which is the potential's less what the bare slabs gain in DFT. Band edges are those of the unstrained bulk crystals in HSE06, plus any spin–orbit shift, lined up by the atoms' potentials in each slab's middle, and followed to the interface along any field there. The spin–orbit shifts of PbS are HSE06's own, on that build. They're how far the whole zone's edges move, against the mean potential, when the coupling is turned on. The spin–orbit shifts of ZrO₂ are from r²SCAN in VASP.", "check_against_measurements": {"summary": "The valence offsets were compared with published measurements on 103 pairs, whatever face was measured, and the conduction offsets on 40, many of them derived from measured gaps. They were 0.91 and 0.93 eV off (root mean square). Half of the valence offsets were within 0.38 eV, but 19 missed by over 1 eV, and the worst by 3.9 eV. Sorted afterwards, those with a face that is said to be made neutral by a partly filled plane, or with a warning of a field, did no better than predicting no change, and those with a gap of over 6 eV were about 1.2 eV off. The work and the dipole are unchecked. About a fifth of the library was added after this comparison: most of its magnets, ordered alloys and semimetals, every crystal of over 24 atoms, and those with Pr, Nd or a noble gas.", "properties": {"valence offset": {"bar": "missed, with a mean error in a change of 0.92 eV, against a bar of 0.35 and 1.76 for predicting no change", "least_change_taken_as_resolved": "0.95 eV"}, "conduction offset": {"bar": "missed, with a mean error in a change of 0.70 eV, against a bar of 0.35 and 1.42 for predicting no change", "least_change_taken_as_resolved": "0.95 eV"}}}, "known_limit": "Our DFT code often warns that a k-mesh, which is shifted off Γ, lacks the crystal's symmetry. For 107 bulk crystals with that warning, the HSE06 gaps were within 0.1 eV of VASP's. Its effect on the slabs is untested.", "warnings": ["Nothing tests how far the two crystals would react in time, or whether this interface could be grown. Other faces, endings or oxygen contents can give very different values."], "caution": "Some of these results are doubtful; see the notes after them.", "substrate": {"formula": "ZrO2", "space_group": "P4_2/nmc", "lattice_lengths_A": [3.596, 3.596, 5.201], "face": "(001)", "cells_in_the_ending": 1, "outer_planes_before_relaxing": "O, Zr at 1.0 Å, O at 2.1 Å, O at 2.6 Å", "on_the_relaxed_bare_face": "each element's outermost atom lies at a depth of 0.0 Å for O and 0.9 Å for Zr", "hse06_gap_eV": 5.69, "r2scan_rvv10_gap_without_spin_orbit_coupling_eV": 4.58, "spin_orbit_coupling_included": true, "bare_ionisation_energy_eV": 8.9, "bare_electron_affinity_eV": 3.21}, "film": {"formula": "PbS", "space_group": "Fm-3m", "lattice_lengths_A": [5.944, 5.944, 5.944], "face": "(100)", "cells_in_the_ending": 1, "outer_planes_before_relaxing": "PbS, PbS at 3.0 Å", "on_the_relaxed_bare_face": "each element's outermost atom lies at a depth of 0.0 Å for Pb and 0.2 Å for S", "note": "The lattice lengths are the unstrained crystal's, and the bare levels the strained film's.", "hse06_gap_eV": 0.3, "r2scan_rvv10_gap_without_spin_orbit_coupling_eV": 0.59, "spin_orbit_coupling_included": true, "bare_ionisation_energy_eV": 4.17, "bare_electron_affinity_eV": 3.86}, "fit": "4 cells of PbS(100) on 5 of ZrO₂(001), with [01-1] along [120], in 64.7 Å² and 169 atoms; the film is strained by −4.3% and −4.3% in the plane and +1.3% along its normal", "values": {"valence_offset_eV": 4.45, "conduction_offset_eV": -0.94, "work_of_separation_J_per_m2": 0.4, "shortest_distance_across_A": 2.79, "interface_dipole_eV": -0.28, "alignment": "straddling (type I), with the lower conduction edge in PbS and the higher valence edge in PbS"}, "standard_errors": {}, "definitions": {"valence_offset_eV": "The film's valence edge less the substrate's.", "conduction_offset_eV": "The film's conduction edge less the substrate's.", "work_of_separation_J_per_m2": "The energy to part the interface into two relaxed slabs, with the film still strained.", "shortest_distance_across_A": "The shortest distance between an atom of the substrate and one of the film.", "interface_dipole_eV": "How far joining raises the film's levels against the substrate's, from where a common vacuum level puts them."}, "search": ["the learned potential PET-MAD, with D3's dispersion, relaxed 32 placings, and has a work of separation of 0.57 J/m² for this one", "ZrO₂ ends, before relaxing and in one cell of its face, in O, Zr at 1.0 Å, O at 2.1 Å, O at 2.6 Å", "PbS ends, before relaxing and in one cell of its face, in PbS, PbS at 3.0 Å"], "other_endings": [], "bonding": "shortest distance across 2.79 Å (Pb–O, the film's atom first); contacts within 1.17 times their covalent radii and 0.7 Å of both atoms' shortest: Pb–Zr 1.5 per nm² at 3.68 Å", "structure": {"cell_A": [[3.596, 7.192, 0.0], [-7.192, 3.596, 0.0], [0.0, 0.0, 56.0]], "symbols": "O Zr O O Zr O O Zr O O Zr O O Zr O O Zr O O Zr O O Zr O O Zr O O Zr O O Zr O O Zr O O Zr O O Zr O O Zr O O Zr O O Zr O O Zr O O Zr O O Zr O O Zr O O Zr O O Zr O O Zr O O Zr O O Zr O O Zr O O Zr O O Zr O O Zr O O Zr O O Zr O O Zr O O Zr O O Zr O Pb S Pb S Pb S Pb S Pb S Pb S Pb S Pb S Pb S Pb S Pb S Pb S Pb S Pb S Pb S Pb S Pb S Pb S Pb S Pb S Pb S Pb S Pb S Pb S Pb S Pb S Pb S Pb S Pb S Pb S Pb S Pb S", "substrate_atoms": 105, "positions_from_the_learned_potential_A": [[-1.82, 3.6, 7.25], [-1.81, 5.4, 8.2], [-3.61, 5.4, 9.14], [-1.81, 3.6, 9.87], [-3.61, 3.6, 10.84], [-3.6, 5.4, 11.84], [-1.8, 3.6, 12.45], [-1.8, 5.39, 13.46], [-3.6, 5.39, 14.5], [-1.8, 3.6, 15.02], [-3.6, 3.6, 16.06], [-3.6, 5.39, 17.1], [-1.8, 3.6, 17.62], [-1.8, 5.39, 18.66], [-3.59, 5.4, 19.71], [-1.81, 3.62, 20.28], [-3.59, 3.62, 21.25], [-3.81, 5.41, 22.28], [-2.01, 3.63, 23.0], [-1.93, 5.41, 23.91], [-3.77, 5.53, 24.87], [-1.82, 7.2, 7.25], [-1.81, 9.0, 8.2], [-3.61, 9.0, 9.14], [-1.81, 7.2, 9.87], [-3.61, 7.19, 10.84], [-3.6, 8.99, 11.84], [-1.8, 7.19, 12.45], [-1.8, 8.99, 13.46], [-3.6, 8.99, 14.5], [-1.8, 7.19, 15.02], [-3.6, 7.19, 16.06], [-3.6, 8.99, 17.1], [-1.8, 7.19, 17.62], [-1.8, 8.99, 18.66], [-3.59, 9.01, 19.71], [-1.81, 7.21, 20.28], [-3.59, 7.2, 21.25], [-3.83, 8.99, 22.27], [-1.98, 7.2, 23.0], [-1.82, 8.99, 23.91], [-3.65, 8.88, 24.88], [-5.41, 3.6, 7.25], [-5.41, 5.4, 8.2], [-0.02, 1.81, 9.14], [-5.41, 3.6, 9.87], [3.58, 7.19, 10.84], [-0.01, 1.8, 11.84], [-5.4, 3.6, 12.45], [-5.39, 5.39, 13.46], [0.0, 1.8, 14.5], [-5.39, 3.6, 15.02], [0.0, 0.0, 16.06], [0.0, 1.8, 17.1], [-5.39, 3.6, 17.62], [-5.39, 5.39, 18.66], [0.0, 1.81, 19.7], [-5.41, 3.61, 20.29], [3.59, 7.19, 21.25], [-0.19, 1.81, 22.27], [-5.61, 3.59, 23.02], [-5.55, 5.4, 23.9], [-0.16, 1.74, 24.88], [1.78, 3.6, 7.25], [1.78, 5.4, 8.2], [-0.02, 5.4, 9.14], [1.78, 3.6, 9.87], [-0.02, 3.6, 10.84], [-0.01, 5.4, 11.84], [1.8, 3.6, 12.45], [1.8, 5.39, 13.46], [0.0, 5.39, 14.5], [-5.39, 7.19, 15.02], [0.0, 3.6, 16.06], [0.0, 5.39, 17.1], [-5.39, 7.19, 17.62], [1.8, 5.39, 18.66], [0.0, 5.41, 19.71], [1.79, 3.61, 20.29], [-0.0, 3.62, 21.26], [-0.22, 5.41, 22.28], [1.54, 3.62, 23.04], [1.75, 5.4, 23.92], [-0.14, 5.42, 24.92], [1.78, 7.2, 7.25], [-1.81, 1.8, 8.2], [-3.61, 1.81, 9.14], [1.78, 7.2, 9.87], [-0.02, 7.19, 10.84], [-0.01, 8.99, 11.84], [1.8, 7.19, 12.45], [-1.8, 1.8, 13.46], [-3.6, 1.8, 14.5], [1.8, 7.19, 15.02], [0.0, 7.19, 16.06], [-3.6, 1.8, 17.1], [1.8, 7.19, 17.62], [-1.8, 1.8, 18.66], [-3.6, 1.82, 19.71], [1.78, 7.21, 20.29], [-0.0, 7.19, 21.26], [-0.18, 9.0, 22.27], [1.59, 7.18, 23.01], [-1.9, 1.81, 23.85], [-3.66, 1.88, 24.89], [-1.05, 8.12, 48.75], [-3.75, 7.22, 48.59], [-3.75, 7.23, 45.79], [-1.05, 8.12, 45.91], [-1.05, 8.13, 42.69], [-3.75, 7.23, 42.69], [-3.75, 7.23, 39.68], [-1.05, 8.13, 39.68], [-1.05, 8.13, 36.67], [-3.75, 7.23, 36.67], [-3.75, 7.23, 33.66], [-1.05, 8.13, 33.66], [-1.08, 8.11, 30.55], [-3.75, 7.22, 30.65], [-3.75, 7.22, 27.23], [-1.11, 8.11, 27.79], [-2.85, 4.52, 48.75], [-5.54, 3.62, 48.59], [-5.54, 3.63, 45.79], [-2.84, 4.53, 45.91], [-2.85, 4.53, 42.69], [-5.55, 3.63, 42.69], [-5.55, 3.63, 39.68], [-2.85, 4.53, 39.68], [-2.85, 4.53, 36.67], [-5.55, 3.63, 36.67], [-5.55, 3.63, 33.66], [-2.85, 4.53, 33.66], [-2.85, 4.55, 30.55], [-5.55, 3.63, 30.38], [-5.56, 3.64, 27.53], [-2.85, 4.54, 27.79], [2.55, 6.32, 48.75], [-0.15, 5.42, 48.59], [-0.15, 5.43, 45.79], [2.55, 6.32, 45.91], [2.54, 6.33, 42.69], [-0.15, 5.43, 42.69], [-0.15, 5.43, 39.68], [2.54, 6.33, 39.68], [2.54, 6.33, 36.67], [-0.15, 5.43, 36.67], [-0.15, 5.43, 33.66], [2.54, 6.33, 33.66], [2.54, 6.3, 30.53], [-0.16, 5.43, 30.66], [-0.16, 5.43, 27.54], [2.52, 6.31, 27.76], [0.75, 2.73, 48.75], [-1.95, 1.83, 48.59], [-1.95, 1.83, 45.79], [0.75, 2.73, 45.91], [0.75, 2.73, 42.69], [-1.95, 1.83, 42.69], [-1.95, 1.83, 39.68], [0.75, 2.73, 39.68], [0.75, 2.73, 36.67], [-1.95, 1.83, 36.67], [-1.95, 1.83, 33.66], [0.75, 2.73, 33.66], [0.77, 2.75, 30.55], [-1.95, 1.83, 30.5], [-1.96, 1.84, 27.62], [0.79, 2.75, 27.8]], "relaxed_positions_A": [[-1.82, 3.6, 7.25], [-1.81, 5.4, 8.2], [-3.61, 5.4, 9.14], [-1.81, 3.6, 9.87], [-3.61, 3.6, 10.84], [-3.6, 5.4, 11.84], [-1.8, 3.6, 12.45], [-1.8, 5.39, 13.46], [-3.6, 5.39, 14.5], [-1.8, 3.6, 15.02], [-3.6, 3.6, 16.06], [-3.6, 5.39, 17.1], [-1.8, 3.6, 17.62], [-1.8, 5.39, 18.66], [-3.6, 5.4, 19.67], [-1.81, 3.61, 20.27], [-3.6, 3.61, 21.27], [-3.67, 5.41, 22.25], [-1.9, 3.63, 22.98], [-1.93, 5.41, 23.94], [-3.73, 5.51, 24.84], [-1.82, 7.2, 7.25], [-1.81, 9.0, 8.2], [-3.61, 9.0, 9.14], [-1.81, 7.2, 9.87], [-3.61, 7.19, 10.84], [-3.6, 8.99, 11.84], [-1.8, 7.19, 12.45], [-1.8, 8.99, 13.46], [-3.6, 8.99, 14.5], [-1.8, 7.19, 15.02], [-3.6, 7.19, 16.06], [-3.6, 8.99, 17.1], [-1.8, 7.19, 17.62], [-1.8, 8.99, 18.66], [-3.6, 9.0, 19.67], [-1.81, 7.2, 20.27], [-3.6, 7.2, 21.28], [-3.67, 8.99, 22.25], [-1.86, 7.2, 22.99], [-1.86, 9.0, 23.93], [-3.66, 8.89, 24.84], [-5.41, 3.6, 7.25], [-5.41, 5.4, 8.2], [-0.02, 1.81, 9.14], [-5.41, 3.6, 9.87], [3.58, 7.19, 10.84], [-0.01, 1.8, 11.84], [-5.4, 3.6, 12.45], [-5.39, 5.39, 13.46], [0.0, 1.8, 14.5], [-5.39, 3.6, 15.02], [0.0, 0.0, 16.06], [0.0, 1.8, 17.1], [-5.39, 3.6, 17.62], [-5.39, 5.39, 18.66], [0.0, 1.8, 19.67], [-5.4, 3.6, 20.27], [3.59, 7.19, 21.27], [-0.09, 1.8, 22.24], [-5.49, 3.6, 22.98], [-5.53, 5.4, 23.93], [-0.14, 1.75, 24.84], [1.78, 3.6, 7.25], [1.78, 5.4, 8.2], [-0.02, 5.4, 9.14], [1.78, 3.6, 9.87], [-0.02, 3.6, 10.84], [-0.01, 5.4, 11.84], [1.8, 3.6, 12.45], [1.8, 5.39, 13.46], [0.0, 5.39, 14.5], [-5.39, 7.19, 15.02], [0.0, 3.6, 16.06], [0.0, 5.39, 17.1], [-5.39, 7.19, 17.62], [1.8, 5.39, 18.66], [-0.0, 5.4, 19.68], [1.79, 3.6, 20.28], [-0.0, 3.62, 21.28], [-0.07, 5.4, 22.26], [1.66, 3.61, 23.0], [1.72, 5.4, 23.95], [-0.11, 5.4, 24.89], [1.78, 7.2, 7.25], [-1.81, 1.8, 8.2], [-3.61, 1.81, 9.14], [1.78, 7.2, 9.87], [-0.02, 7.19, 10.84], [-0.01, 8.99, 11.84], [1.8, 7.19, 12.45], [-1.8, 1.8, 13.46], [-3.6, 1.8, 14.5], [1.8, 7.19, 15.02], [0.0, 7.19, 16.06], [-3.6, 1.8, 17.1], [1.8, 7.19, 17.62], [-1.8, 1.8, 18.66], [-3.6, 1.81, 19.67], [1.79, 7.2, 20.27], [-0.0, 7.19, 21.28], [-0.06, 9.0, 22.24], [1.7, 7.17, 22.98], [-1.89, 1.81, 23.87], [-3.65, 1.87, 24.84], [-1.05, 8.12, 48.69], [-3.75, 7.22, 48.54], [-3.75, 7.22, 45.74], [-1.05, 8.12, 45.85], [-1.05, 8.12, 42.63], [-3.75, 7.22, 42.63], [-3.75, 7.22, 39.62], [-1.05, 8.12, 39.62], [-1.05, 8.12, 36.61], [-3.75, 7.22, 36.61], [-3.75, 7.22, 33.6], [-1.05, 8.12, 33.6], [-1.06, 8.14, 30.52], [-3.74, 7.22, 30.41], [-3.74, 7.22, 27.52], [-1.08, 8.12, 27.71], [-2.85, 4.52, 48.69], [-5.54, 3.62, 48.54], [-5.54, 3.63, 45.74], [-2.85, 4.52, 45.85], [-2.85, 4.53, 42.63], [-5.55, 3.63, 42.63], [-5.55, 3.63, 39.62], [-2.85, 4.53, 39.62], [-2.85, 4.53, 36.61], [-5.55, 3.63, 36.61], [-5.55, 3.63, 33.6], [-2.85, 4.53, 33.6], [-2.86, 4.52, 30.52], [-5.54, 3.62, 30.06], [-5.55, 3.63, 27.3], [-2.83, 4.51, 27.72], [2.54, 6.32, 48.69], [-0.15, 5.42, 48.54], [-0.15, 5.42, 45.74], [2.55, 6.32, 45.85], [2.54, 6.32, 42.63], [-0.15, 5.43, 42.63], [-0.15, 5.43, 39.62], [2.54, 6.32, 39.62], [2.54, 6.32, 36.61], [-0.15, 5.43, 36.61], [-0.15, 5.43, 33.6], [2.54, 6.32, 33.6], [2.57, 6.32, 30.51], [-0.15, 5.42, 30.57], [-0.15, 5.42, 27.67], [2.54, 6.33, 27.69], [0.75, 2.72, 48.69], [-1.95, 1.82, 48.54], [-1.95, 1.83, 45.74], [0.75, 2.72, 45.85], [0.74, 2.73, 42.63], [-1.95, 1.83, 42.63], [-1.95, 1.83, 39.62], [0.74, 2.73, 39.62], [0.74, 2.73, 36.61], [-1.95, 1.83, 36.61], [-1.95, 1.83, 33.6], [0.74, 2.73, 33.6], [0.77, 2.71, 30.52], [-1.94, 1.82, 30.35], [-1.95, 1.83, 27.55], [0.78, 2.72, 27.73]], "largest_force_eV_per_A": 0.063}, "notes_on_the_results": {"warnings": ["Spin–orbit coupling may close or invert PbS's gap, so its edges may be out by a few tenths of an eV.", "The comparison with measurements had no search of the whole zone, and took every spin–orbit shift from r²SCAN, so it doesn't test how the edges of PbS are found here."]}, "run_times": ["structure search with the learned potential PET-MAD and D3 (169 atoms): 264 s on 16 vCPUs (Intel Xeon).", "r²SCAN+rVV10 potentials and edges of a bulk crystal in our DFT code, 2 runs (2 to 6 atoms): 4 to 5 s each on 16 vCPUs (AMD EPYC).", "HSE06 band edges of a bulk crystal in our DFT code, 2 runs (2 to 6 atoms): 6 to 8 s each on 16 vCPUs (AMD EPYC).", "r²SCAN+rVV10 relaxation of a slab in our DFT code, 3 runs (64 to 169 atoms): 67 to 487 s each on 16 vCPUs (Intel Xeon).", "r²SCAN+rVV10 single point of a slab in our DFT code, 3 runs (64 to 169 atoms): 59 to 462 s each on 16 vCPUs (AMD EPYC, Intel Xeon).", "HSE06 band edges of ZrO₂, at listed points and over the zone, in our DFT code (6 atoms): 6 s on 16 vCPUs (Intel Xeon).", "HSE06 band edges of PbS, at listed points and over the zone, in our DFT code (2 atoms): 9 s on 16 vCPUs (AMD EPYC).", "HSE06 band edges of PbS over the zone, without and with spin–orbit coupling, each started from r²SCAN, in our DFT code (2 atoms): 54 s on 16 vCPUs (Intel Xeon)."]}